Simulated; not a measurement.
{"formula": "Ti8Pt3Ag", "space_group": "P4/mmm", "property": "orbital make-up of the electronic states", "method": {"name": "r²SCAN, with Löwdin's projections of the states", "program": "our DFT code", "known_error": "In our tests on 61 crystals, our DFT code and VASP agreed within 0.05 eV on a centre and 1 point on a share nine times in ten, but another choice of orbitals often changes a share by 10 to 60% of itself, and typically moves a centre by 0.1 eV, or by 0.3 for an early metal's d and 0.7 for a metal's p."}, "notes": ["Our DFT code projects the states on free atoms' orbitals, made orthogonal by Löwdin's method, and our own script averages over energy, so counts and shares are approximate.", "A shell's centre is the mean energy of the middle 80% of its filled states, over all its element's atoms, and its marks are the means around their 10% and 90% points. Its count includes its share of the bonds, so a formally empty shell has one too.", "Energies are from the Fermi level, and states are counted down to −12 eV, or −17 for Ti 3d. A shell may have gaps between its marks, so its centre is a mean and needn't be a level. Weight in a distant band can pull a mark far out, and the centre too.", "Densities of states are of both spins, and are converged to about 5%, except beside narrow peaks and in dips. Those at the Fermi level are averaged over about 0.1 eV, so beside a steep edge they take in its tail.", "The rest of the states lies in shells that aren't named, such as most elements' outer s, or in no orbital, as between the atoms. Most metals' empty p shells aren't projected on, so their neighbours' counts and shares take in part of that weight.", "These states are calculated without spin–orbit coupling, which would split Pt 5d."], "values": {"filled_shells": {"Ti 3d": {"electrons_per_atom": 2.9, "centre_eV": -1.66, "lower_mark_eV": -4.7, "upper_mark_eV": -0.5}, "Pt 5d": {"electrons_per_atom": 8.9, "centre_eV": -4.37, "lower_mark_eV": -5.5, "upper_mark_eV": -2.4}, "Ag 4d": {"electrons_per_atom": 9.7, "centre_eV": -5.38, "lower_mark_eV": -6.0, "upper_mark_eV": -4.5}}, "states_at_the_fermi_level_per_eV_per_atom": 0.53, "mean_states_per_eV_per_atom_in_ranges_from_the_fermi_level": {"−1.5 to 0 eV": 1.05, "−0.3 to 0 eV": 0.56, "0 to 0.3 eV": 0.56, "0 to 1.5 eV": 1.35}, "shares_at_the_fermi_level_percent": {"Ti 3d": 67, "Pt 5d": 11, "Ag 4d": 1, "the rest": 21}, "states_at_the_fermi_level_per_eV_per_atom_of_its_element": {"Ti 3d": 0.53, "Pt 5d": 0.23, "Ag 4d": 0.059}}, "structure": {"cell": {"a": 3.121, "c": 19.984}, "sites": [["Ti", "2g", 0, 0, 0.1631], ["Ti", "2g", 0, 0, 0.3226], ["Ti", "2h", 0.5, 0.5, 0.0797], ["Ti", "2h", 0.5, 0.5, 0.4082], ["Pt", "1a", 0, 0, 0], ["Pt", "2h", 0.5, 0.5, 0.2429], ["Ag", "1b", 0, 0, 0.5]], "relaxed_in": "r²SCAN", "starting_structure": "a guess, made by putting other elements into a structure that a learned potential had relaxed, and scaling its cell"}, "ground_state": {"method": "r²SCAN", "program": "our DFT code", "energy_above_hull_meV_per_atom": 101, "magnetic_order": "none"}, "notes_on_the_results": {"notes": ["Within 1.5 eV of the Fermi level the density of states, per eV and atom and averaged over about 0.1 eV, is highest (2.60) at −1.05 eV. It stays above half of that from −1.18 to −0.88 eV. Within 1.5 eV of the Fermi level it is lowest (0.53) at the Fermi level."]}, "run_times": {"this_property": ["Our DFT code, r²SCAN single point with density of states (12 atoms, 363 k-points, 1,764-point k-mesh for the density of states): 27 s on 16 vCPUs (Intel Xeon)."]}}